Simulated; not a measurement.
{"property": "cleavage with guests", "host": "Ir", "host_structure": "fcc", "plane": "(1 1 1)", "guest": "Ru on Ir sites", "coverage": "3.91 per nm², which is 1 in 4 of the plane's own cells", "series": ["The cleavage of fcc Ir on (1 1 1), with guests on Ir sites, 1 in 4 cells", "The cleavage of fcc Ir on (1 1 1), with Ru on Ir sites"], "definition": "The guests lie in an ordered sheet at the cut. The work of separation is the energy to part the crystal at a cut, per unit area, and so is the sum of the two new faces' energies. The rigid one moves the two sides apart with no atom relaxed, and the traction is its slope with the opening. The relaxed work's change for each guest is the guest's energy on the new face less that in the crystal, which is the segregation energy in Rice and Wang's theory of embrittlement. A negative one weakens the crystal. The number of guests is fixed, as in a fast fracture, and every cell is neutral. The relaxed work takes them from their lowest form in the crystal to their lowest on a face, and the rigid one parts the crystal as it has relaxed around them. The rigid values are those of one cut. The cut one layer further along, or one that leaves the guests on the other half, can be weaker. Other defects of the same atoms in the crystal, such as an interstitial guest beside a vacancy, weren't searched, and may be lower. The z axis is the plane's normal, so a slab's upper face is (1 1 1).", "method": "r²SCAN in VASP 6.6.1 (a patched build), on 28 sites that are 15.5 Å thick, in a cell of 5.44 × 5.44 Å at 60°, with about 12.5 Å of vacuum once they're apart. The learned potential PET-MAD ranked the plane's cuts, of which r²SCAN's lowest was taken, and searched the clean faces for a reconstruction in this cell. It then relaxed the guest from the faces' outermost Ir sites, and from each sort of Ir site in the crystal, in 22 relaxations. r²SCAN relaxed the lowest forms, and every value and structure here is DFT's. In the crystal the plane's lattice and the cell's lean were held, and its height relaxed on the coarser mesh, so the traction at no opening isn't quite zero. Moments were tried with the guest in the crystal and on a face. In the guest's relaxations, the host's own atoms were given moments only on a face whose clean form has some. Proposed forms in which a layer peels off, or a whole dense plane of a clean face slides onto other sites, were left out, since in a metastable crystal they begin another phase. The slab's middle, with 4 of its atoms, was held as in the crystal. The rest was relaxed on 25 k-points, and the energy is on 75 k-points, with Methfessel–Paxton smearing of 0.16 eV and, where its faces differ, a dipole correction. A relaxation had that only if the slab has a gap and its two vacuum levels differ by over 1 eV. The closed cell has the same points in the plane, and its cut was opened by lengthening its third vector, with fewer points along that as it opens, which can move the curve's tail by up to 3% of the work. All values are from plane waves to 600 eV and the PAW datasets Ir_sv_GW and Ru_sv_GW. Stresses were corrected for the basis's Pulay stress. Moments, parallel on each face, were tried on any d elements among the atoms that lose bonds. A magnetic state is given if it's over 4 meV lower, so where moments are just setting in, a traction can be too high by a few per cent of the peak. PBEsol, RPBE and r²SCAN+rVV10 repeated the key energies, and the traction at r²SCAN's peak, as single points on its structures, strained to their own lattices, but for r²SCAN+rVV10, which is on r²SCAN's. The other functionals had the starting moments of r²SCAN's magnetic states, and tried no others. Bader's charges are from critic2. Neighbours are listed out to 3.32 Å, or to 1.22 times the nearest one's distance if that is more, and gaps are those on the k-mesh. There is no spin–orbit coupling, zero-point motion or temperature.", "known_errors": "On the cases calculated so far, the main method missed its check against published measurements, most of them taken from abstracts or at second hand: against solutes' measured enthalpies of segregation to elements' surfaces, the sign was right in 63 of 69. The size was off by 85% (0.33 eV) at the median of 30, and typically 1.7 times the measured one, and the order was right in 87% of the pairs whose measurements differ by over 30%. In a few tests, a finer k-mesh, a thicker slab or single points in a second code, our DFT code, moved a guest's change in the relaxed work by about 0.01 eV, or under 1% of its cell's work. A harder search of 9 random cases moved none by over 0.01 eV. Those forms are included, but a face, or a guest on a site, may have a lower one too. The changes in the rigid work and the traction depend far more on the guest's form, and on how it lies to the cut: with N in AlN, two equally low forms give the first as 0.0 and −1.0 eV. ", "doubts": ["Some of these results are doubtful; see the notes after them."], "change_in_the_relaxed_work_eV_per_guest": {"r2SCAN": 0.26, "PBEsol": 0.27, "RPBE": 0.25, "r2SCAN+rVV10": 0.23}, "agreement_on_that_change": "The methods agree on the sign. They span 0.04 eV, or 16% of their mean size.", "change_in_the_relaxed_work_percent": {"r2SCAN": 3.2, "PBEsol": 3.1, "RPBE": 3.7, "r2SCAN+rVV10": 2.5}, "change_in_the_rigid_work_eV_per_guest": {"r2SCAN": 0.32, "PBEsol": 0.33, "RPBE": 0.31, "r2SCAN+rVV10": 0.31}, "change_in_the_peak_traction_percent": {"r2SCAN": 2.7, "PBEsol": 2.4, "RPBE": 2.6, "r2SCAN+rVV10": 2.5}, "agreement_on_the_traction's_change": "The methods agree on the sign. They span 0.3 percentage points, or 12% of their mean size.", "relaxed_work_of_separation_J_per_m2": {"with_guests": {"r2SCAN": 5.2, "PBEsol": 5.49, "RPBE": 4.3, "r2SCAN+rVV10": 6.04}, "clean": {"r2SCAN": 5.04, "PBEsol": 5.33, "RPBE": 4.15, "r2SCAN+rVV10": 5.9}}, "peak_traction_GPa": {"with_guests": {"r2SCAN": 43.6, "PBEsol": 45.8, "RPBE": 38.3, "r2SCAN+rVV10": 46.2}, "clean": {"r2SCAN": 42.5, "PBEsol": 44.7, "RPBE": 37.3, "r2SCAN+rVV10": 45.1}}, "cut": {"bonds_broken_in_the_cell": "12 Ir–Ir of 2.72 Å", "outermost_atoms": "4 Ir on both faces", "gap_between_its_atomic_planes_ang": 2.22}, "perfect_crystal_r2SCAN": {"space_group": "Fm-3m (225)", "conventional_cell_to_which_the_indices_refer": {"a_ang": 3.843}, "atoms": [{"element": "Ir", "neighbours_ang": "12 Ir at 2.718", "bader_charge_e": 0.0}]}, "guest_in_the_crystal_r2SCAN": {"distance_from_the_cut's_middle_ang": 1.1, "neighbours_ang": "6 Ir at 2.707, 6 Ir at 2.718", "bader_charge_e": 0.36, "expansion_along_the_normal_on_the_coarser_mesh_ang": 0.02, "that_on_the_finer_mesh_estimated_from_its_remaining_stress_ang": -0.02, "starts_on_the_coarser_mesh": [{"start": "one of the search's", "ended": "as the one given"}], "structure": {"cell_ang": [[5.435, 0.0, 0.0], [2.718, 4.707, 0.0], [-2.718, -1.569, 15.553]], "atoms_ang": ["Ir 1.359 0.785 1.101", "Ir 2.718 1.569 3.326", "Ir 4.077 2.354 5.553", "Ir 5.435 3.138 7.778", "Ir 6.794 3.923 9.991", "Ir 8.157 4.709 12.233", "Ir 2.721 3.136 1.098", "Ir 4.077 3.922 3.326", "Ir 5.435 4.707 5.553", "Ir 6.794 5.492 7.778", "Ir 8.153 6.276 10.004", "Ir 9.512 7.057 12.233", "Ir 10.871 7.845 14.442", "Ir 4.077 0.789 1.098", "Ir 5.435 1.569 3.326", "Ir 6.794 2.353 5.553", "Ir 8.153 3.138 7.778", "Ir 9.512 3.923 10.004", "Ir 10.867 4.709 12.233", "Ir 12.230 5.492 14.442", "Ir 5.432 3.136 1.098", "Ir 6.794 3.923 3.339", "Ir 8.153 4.707 5.553", "Ir 9.512 5.492 7.777", "Ir 10.871 6.276 10.004", "Ir 12.230 7.061 12.229", "Ir 13.589 7.845 14.442", "Ru 9.512 5.492 14.442"]}}, "guest_on_a_face_r2SCAN": {"face": "upper", "height_over_the_host's_outermost_atom_ang": -0.01, "neighbours_ang": "3 Ir at 2.647, 6 Ir at 2.718", "bader_charge_e": 0.3, "work_function_eV": {"upper_face": 5.43, "lower_face": 5.52}, "starts_on_the_coarser_mesh": [{"start": "one of the search's", "energy_eV": 0.01, "face": "upper", "height_over_the_host's_outermost_atom_ang": -0.02, "neighbours_ang": "3 Ir at 2.642, 6 Ir at 2.718"}, {"start": "a trial of moments", "ended": "as the one given"}], "structure": {"cell_ang": [[5.435, 0.0, 0.0], [2.718, 4.707, 0.0], [0.0, 0.0, 25.8]], "atoms_ang": ["Ir 1.359 0.784 6.306", "Ir 2.718 1.569 8.465", "Ir 4.077 2.353 10.681", "Ir 5.436 3.138 12.907", "Ir 6.795 3.922 15.116", "Ir 8.157 4.709 17.356", "Ir 2.719 3.137 6.306", "Ir 4.077 3.922 8.465", "Ir 5.436 4.707 10.677", "Ir 6.795 5.491 12.907", "Ir 8.153 6.276 15.139", "Ir 9.513 7.057 17.356", "Ir 10.875 7.843 19.505", "Ir 4.077 0.785 6.306", "Ir 5.436 1.569 8.465", "Ir 6.795 2.353 10.677", "Ir 8.154 3.138 12.907", "Ir 9.513 3.922 15.139", "Ir 10.868 4.709 17.356", "Ir 12.230 5.495 19.505", "Ir 5.435 3.137 6.306", "Ir 6.795 3.922 8.464", "Ir 8.154 4.707 10.677", "Ir 9.513 5.491 12.907", "Ir 10.872 6.276 15.139", "Ir 12.230 7.060 17.357", "Ir 13.586 7.843 19.505", "Ru 9.513 5.491 19.491"]}}, "clean_slab_r2SCAN": {"work_function_eV": 5.52, "largest_move_from_the_crystal's_sites_ang": 0.06}, "rigid_opening_with_guests_r2SCAN": {"columns": ["opening_ang", "energy_J_per_m2", "traction_GPa"], "rows": ["0 | 0.0 | 1.16", "0.25 | 0.583 | 38.0", "0.45 | 1.421 | 43.6", "0.65 | 2.264 | 39.9", "0.9 | 3.156 | 31.3", "1.4 | 4.309 | 15.8", "2.2 | 5.033 | 4.44", "apart | 5.32 | –"]}, "rigid_opening_clean_r2SCAN": {"columns": ["opening_ang", "energy_J_per_m2", "traction_GPa"], "rows": ["0 | 0.0 | 0.13", "0.25 | 0.559 | 36.9", "0.45 | 1.374 | 42.5", "0.65 | 2.193 | 38.8", "0.9 | 3.059 | 30.3", "1.4 | 4.162 | 15.0", "2.2 | 4.844 | 4.21", "apart | 5.117 | –"]}, "notes_on_the_results": {"doubts": ["From either of two starts, a single point for r²SCAN's value kept under half the moments of the state that it repeats, so it may be another magnetic state's.", "From either of two starts, a single point for PBEsol's value kept under half the moments of the state that it repeats, so it may be another magnetic state's.", "From either of two starts, a single point for RPBE's value kept under half the moments of the state that it repeats, so it may be another magnetic state's.", "From either of two starts, a single point for r²SCAN+rVV10's value kept under half the moments of the state that it repeats, so it may be another magnetic state's."]}, "run_times": ["r²SCAN relaxation of the crystal, in VASP (1 atoms): 229 s on 16 vCPUs (AMD EPYC).", "a search of cuts and their faces on the learned potential PET-MAD (7 atoms): 72 s on 16 vCPUs (Intel Xeon).", "r²SCAN relaxation of a slab, in VASP (7 atoms): 129 s on 16 vCPUs (AMD EPYC).", "r²SCAN trial of moments, in VASP (7 atoms): 237 s on 16 vCPUs (Intel Xeon).", "r²SCAN relaxation of a slab, from a shake, in VASP (7 atoms): 463 s on 16 vCPUs (Intel Xeon).", "a search of faces in a wider cell on the learned potential PET-MAD (28 atoms): 228 s on 16 vCPUs (AMD EPYC).", "r²SCAN relaxation of a slab, in VASP, 3 runs (28 atoms): 318 to 1,332 s each on 32 vCPUs (AMD EPYC).", "r²SCAN trial of moments, in VASP, 2 runs (28 atoms): 741 to 802 s each on 32 vCPUs (AMD EPYC).", "r²SCAN relaxation of a slab, from a shake, in VASP (28 atoms): 2,228 s on 32 vCPUs (AMD EPYC).", "a search of a guest's sites on the learned potential PET-MAD (28 atoms): 170 s on 16 vCPUs (Intel Xeon).", "r²SCAN single point of the closed cell, in VASP, 3 runs (28 atoms): 291 to 872 s each on 32 vCPUs (AMD EPYC, Intel Xeon).", "r²SCAN single point of a slab, in VASP, 5 runs (28 atoms): 867 to 3,860 s each on 32 vCPUs (AMD EPYC, Intel Xeon).", "r²SCAN single point of a partly opened cut, in VASP, 12 runs (28 atoms): 610 to 1,920 s each on 32 vCPUs (AMD EPYC, Intel Xeon).", "PBEsol relaxation of the crystal, in VASP (1 atoms): 30 s on 16 vCPUs (AMD EPYC).", "PBEsol single point of the closed cell, in VASP, 2 runs (28 atoms): 295 to 350 s each on 32 vCPUs (AMD EPYC, Intel Xeon).", "PBEsol single point of a slab, in VASP, 5 runs (28 atoms): 320 to 2,425 s each on 32 vCPUs (AMD EPYC, Intel Xeon).", "PBEsol single point of a partly opened cut, in VASP, 2 runs (28 atoms): 283 to 455 s each on 32 vCPUs (AMD EPYC, Intel Xeon).", "RPBE relaxation of the crystal, in VASP (1 atoms): 33 s on 16 vCPUs (AMD EPYC).", "RPBE single point of the closed cell, in VASP, 2 runs (28 atoms): 279 to 446 s each on 32 vCPUs (AMD EPYC).", "RPBE single point of a slab, in VASP, 5 runs (28 atoms): 313 to 1,103 s each on 32 vCPUs (AMD EPYC, Intel Xeon).", "RPBE single point of a partly opened cut, in VASP, 2 runs (28 atoms): 412 to 708 s each on 32 vCPUs (AMD EPYC, Intel Xeon).", "r²SCAN+rVV10 single point of the closed cell, in VASP, 2 runs (28 atoms): 389 to 922 s each on 32 vCPUs (AMD EPYC, Intel Xeon).", "r²SCAN+rVV10 single point of a slab, in VASP, 5 runs (28 atoms): 949 to 2,507 s each on 32 vCPUs (AMD EPYC, Intel Xeon).", "r²SCAN+rVV10 single point of a partly opened cut, in VASP, 2 runs (28 atoms): 936 to 945 s each on 32 vCPUs (AMD EPYC, Intel Xeon).", "r²SCAN relaxation of the crystal with its guest, in VASP (28 atoms): 670 s on 32 vCPUs (AMD EPYC)."]}